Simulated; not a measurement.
{"formula": "V2CSe2", "space_group": "P-3m1", "property": "altermagnetism and spin splitting", "method": {"name": "r²SCAN+rVV10", "program": "dft", "known_error": "Its classing of a given order agreed with a second analysis for all 137 antiferromagnets in our tests, so it is as sure as the calculated order and structure."}, "caution": "The crystal's structure or ground state is in some doubt; see the notes after the results.", "structure": {"cell": {"a": 3.118, "c": 8.848}, "sites": [["V", "2d", "1/3", "2/3", 0.119], ["C", "1a", 0, 0, 0], ["Se", "2d", "1/3", "2/3", 0.6872]], "relaxed_in": "r²SCAN+rVV10", "starting_structure": "a guess, made by putting other elements into a known structure and scaling its cell"}, "values": {"is_altermagnet": false, "largest_spin_moment_within_a_sphere_μB": 0.19}, "ground_state": {"method": "r²SCAN+rVV10", "program": "dft", "energy_above_hull_meV_per_atom": 104, "magnetic_order": "antiferromagnetic", "kind_of_order_is_decided_in_this_method": false}, "notes_on_the_results": {"notes": ["In the calculated order, spins are opposed in 1/3 of the V–V pairs at 2.77 Å and in 2/3 at 3.12 Å. The real crystal's pattern can be another.", "It isn't an altermagnet, since a translation takes one spin's atoms to the other's, which makes the two spins' bands the same at every k-point. None of the orders that were searched is one.", "The remaining notes are on the crystal's structure and ground state.", "The magnetic order is undecided, since the lowest states are too close to rank with confidence. DFT often gives a metal weak moments that the real one lacks, so this one's may not be real."]}}